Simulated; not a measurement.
{"formula": "SiAsSe3", "space_group": "R-3", "property": "quasiparticle band gap", "method": {"name": "G₀W₀ from r²SCAN, without phonons or spin–orbit coupling, but for the values that name the coupling", "program": "dft", "known_error": "In our tests on 44 semiconductors without heavy atoms, none an oxide, G₀W₀ from r²SCAN missed the measured band gap by 0.15 eV on average, and was more often too wide."}, "notes": ["For the gap with spin–orbit coupling, each band edge is moved as the coupling moves it in r²SCAN.", "The DFT code gives the quasiparticle levels, and our own scripts extrapolate them in plane waves and k-points and interpolate them onto a denser mesh of k-points.", "Coordinates of k are in the reciprocal axes of the conventional cell."], "caution": "Some of these results are doubtful; see the notes after them.", "structure": {"cell": {"a": 6.425, "c": 21.658}, "sites": [["As", "6c", 0, 0, 0.1943], ["Si", "6c", 0, 0, 0.447], ["Se", "18f", -0.0115, 0.3287, 0.5893]], "relaxed_in": "r²SCAN+rVV10", "starting_structure": "a guess, made by putting other elements into a known structure and scaling its cell"}, "values": {"band_gap_eV": 2.04, "gap_type": "indirect", "valence_top_at": "zone-boundary point k = (0, 0, 1.5)", "conduction_bottom_at": "near k = (0.3, 0.25, 0.2)", "least_direct_gap_eV": 2.18, "least_direct_gap_at": "zone-boundary point k = (0, 0, 1.5)", "numerical_error_eV": 0.06, "quasiparticle_weight_at_valence_top": 0.77, "quasiparticle_weight_at_conduction_bottom": 0.78, "gap_between_the_same_states_in_r²SCAN_eV": 1.4, "gap_between_the_same_states_with_bare_exchange_eV": 6.2, "band_gap_with_spin_orbit_eV": 2.01, "least_direct_gap_with_spin_orbit_eV": 2.14}, "ground_state": {"method": "r²SCAN+rVV10", "program": "dft", "energy_above_hull_meV_per_atom": 66, "band_gap_eV": 1.37, "magnetic_order": "none"}, "notes_on_the_results": {"notes": ["Those differ slightly, which adds to the error of any difference between the runs, and can by itself fail a check.", "G₀W₀ starts from r²SCAN without rVV10, whose gap on this structure is 1.39 eV.", "On 64 k-points, with the screening and the empty bands cut off at 100 eV, G₀W₀'s gap is an unconverged 1.91 eV. Extrapolating the mesh, from 32 and 64 points, changes that by 0.00 eV. Extrapolating the basis, by runs with harder PAW files and cutoffs of up to 260 eV on a coarser mesh, and by a remainder that is fitted to higher cutoffs in small cells, changes it by +0.13 eV. An edge lies between the mesh's points, where the correction is interpolated. The numerical error is about ±0.06 eV, mostly from the basis.", "The remaining notes are on the crystal's structure and ground state.", "The crystal's relaxation moved far from the starting structure."]}, "run_times": {"this_property": ["G₀W₀@r²SCAN quasiparticle energies with their ground state (10 atoms, 32 k-points, 653 bands, 100 eV screening cutoff): 15 s on 16 vCPUs (AMD EPYC).", "G₀W₀@r²SCAN quasiparticle energies with their ground state (10 atoms, 4×4×4 k-mesh, 653 bands, 100 eV screening cutoff): 24 s on 60 vCPUs (Intel Xeon).", "G₀W₀@r²SCAN quasiparticle energies with their ground state (10 atoms, 4 k-points, 653 bands, 100 eV screening cutoff): 9 s on 4 vCPUs (AMD EPYC).", "G₀W₀@r²SCAN quasiparticle energies with their ground state, 2 runs (10 atoms, 4 k-points): 78 s (698 bands, 105 eV screening cutoff) and 6.9 min (1,309 bands, 165 eV screening cutoff) on 4 vCPUs (AMD EPYC).", "G₀W₀@r²SCAN quasiparticle energies with their ground state (10 atoms, 4 k-points, 2,524 bands, 260 eV screening cutoff): 5.5 min on 16 vCPUs (AMD EPYC).", "r²SCAN+rVV10 single point with band energies, 2 runs (10 atoms, 50 k-points): 9 s (bands at 4 k-points) and 11 s (bands at 10 k-points) on 4 vCPUs (AMD EPYC).", "r²SCAN single point, 2 runs (10 atoms): 8 s (50 k-points) and 15 s (196 k-points) on 4 vCPUs (AMD EPYC).", "r²SCAN single point with band energies, 3 runs (10 atoms, 50 k-points): from 12 s (bands at 49 k-points) to 16 s (bands at 64 k-points) on 4 vCPUs (AMD EPYC), summing to 42 s.", "r²SCAN+SOC single point with band energies (10 atoms, 50 k-points, with a search for the band edges over many further k-points): 11 s on 16 vCPUs (AMD EPYC).", "r²SCAN single point with band energies (10 atoms, 50 k-points, bands at 4 k-points): 8 s on 4 vCPUs (AMD EPYC).", "Together these used 2.6 vCPU-hours."]}}